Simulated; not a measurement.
{"series": "Local modes of Hf_Al–N_i in wurtzite AlN, by charge", "what_changes": "the charge", "about": "These values are gathered from the members' own records, and the series may have further members that aren't given here. A pair of members is compared in the methods that have both. The methods disagree on it if two put it in opposite orders, each by more than any stated margin, and it's otherwise too close to tell if one is within that margin. Signs are counted likewise. A percentage is null where the mean size is within the margin. Agreement between methods doesn't show that they're right.", "quantities": [{"quantity": "the harmonic wavenumber of the highest local vibrational mode of the defect's light atoms and their neighbours, in cm⁻¹", "methods_and_checks": ["Plane-wave PAW DFT in VASP, by finite displacements, in cells of 64 to 224 sites. Each method relaxes the defect itself, on one fixed lattice. A mode counts as local only outside the host's phonon bands, so a defect with none may still vibrate faster than one whose mode lies in a gap between them. Another method's value is for the mode that is highest in r²SCAN, though it may not be that method's own highest. It's r²SCAN's value times their ratio, which may be from a smaller cell or fewer k-points. A small v is a vacancy. For modes of heavier atoms, r²SCAN passed a check against 45 measured lines in semiconductors, with none in an oxide. It found no mode for one. Its harmonic values of the rest were 2.0% off on average and 9% at worst, and its changes between defects in one host were 8% off, with the right sign in 269 of the 270 that were over 3%. HSE06 was about 2% off, and PBEsol and RPBE 3 to 4% too low."], "members": [{"member": "-2", "note": "In r²SCAN it lies 21% above the host's phonon bands. The light atom with the largest share is N (10%), which is nearest to Al at 1.94 Å and Al at 1.98 Å.", "r²SCAN": 1085.0, "HSE06": 1084.0, "PBEsol": 1054.0, "RPBE": 1061.0}, {"member": "0", "note": "In r²SCAN it lies 24% above the host's phonon bands. The light atom with the largest share is N (46%), which is nearest to N at 1.49 Å and Al at 1.78 Å.", "r²SCAN": 1117.0, "HSE06": 1155.0, "PBEsol": 1098.0, "RPBE": 1088.0}, {"member": "+1", "note": "In r²SCAN it lies 44% above the host's phonon bands. The light atom with the largest share is N (47%), which is nearest to N at 1.36 Å and Al at 1.83 Å. Its structure changed much as it was relaxed.", "r²SCAN": 1294.0, "PBEsol": 1262.0, "RPBE": 1248.0}], "agreement": {"margin": 10.0, "all methods": {"on_each_member's_sign": {"agree": 3, "disagree": 0}, "on_each_pair's_order": {"agree": 3, "disagree": 0}}, "PBEsol against r²SCAN": {"on_each_member's_sign": {"agree": 3, "disagree": 0}, "on_each_pair's_order": {"agree": 3, "disagree": 0}, "mean_difference": -27.3, "mean_absolute_difference_as_percent_of_the_mean_size": 2.3, "mean_absolute_difference_in_changes_between_members_as_percent_of_their_mean_size": 6.2}, "RPBE against r²SCAN": {"on_each_member's_sign": {"agree": 3, "disagree": 0}, "on_each_pair's_order": {"agree": 3, "disagree": 0}, "mean_difference": -33.0, "mean_absolute_difference_as_percent_of_the_mean_size": 2.8, "mean_absolute_difference_in_changes_between_members_as_percent_of_their_mean_size": 10.5}, "HSE06 against r²SCAN": {"on_each_member's_sign": {"agree": 2, "disagree": 0}, "on_each_pair's_order": {"agree": 1, "disagree": 0}, "mean_difference": 18.5, "mean_absolute_difference_as_percent_of_the_mean_size": 1.8, "mean_absolute_difference_in_changes_between_members_as_percent_of_their_mean_size": 121.9}}}]}